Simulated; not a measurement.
{"property": "segregation of a dopant, solute or vacancy to a planar fault", "host": "AlN", "host_structure": "wurtzite", "fault": "inversion domain boundary of the type IDB* on (1 0 -1 0)", "guest": "S on a site of N, at a charge of +1", "series": ["Guests on sites of N at the inversion domain boundary of the type IDB* on (1 0 -1 0) in wurtzite AlN"], "definition": "A segregation energy is that of the cell with the guest at a site, less that with it at the reference, 9.0 Å from the fault's middle. A negative one means that the fault binds the guest. The two elements change places across the boundary, and one side is shifted by c/2, so that as built no like atoms bond. The cell has a uniform background of opposite charge, and no free carriers. The record is for this charge alone, which needn't be the stable one.", "method": "r²SCAN, with plane waves and PAW, in a fixed periodic cell of 336 sites, in which the faults lie 19 Å apart and the guest 9.3 Å from its images. The learned potential PET-MAD, which knows no charge, relaxed 24 starts, with the guest or its neighbours pushed off each site. r²SCAN relaxed every atom, from each ideal site, shaken and without symmetry. The plane waves faded out smoothly about a cutoff of 510 eV, with Gaussian smearing of 0.01 eV, and energies are taken to zero width. The k-mesh was 2×2×1, shifted off Γ. The DFT code's search for lower electronic states ran on each final structure, and included magnetic ones. HSE06 and PBEsol repeated the main sites as single points on r²SCAN's structures, at 480 and 480 eV. The structures were scaled by 1.002 for PBEsol, which brings the pure host to that functional's own volume. There is no spin–orbit coupling, and no vibration or temperature. Neighbours are listed out to 2.30 Å, or to 1.22 times the nearest one's distance if that is more.", "known_errors": "No segregation energy has been checked against a measurement. Wider or longer cells moved ten guests' energies by 0.003 eV (3%) on average, and at most by 0.019. A search with about three times the starts, and harder shakes, changed one of 32 cases drawn at random by over 0.01 eV: an interstitial H, by 0.08. None of those guests had a lone pair.", "segregation_energy_on_the_site_nearest_the_fault's_middle_eV": {"r2SCAN": 0.075, "HSE06": 0.078, "PBEsol": 0.046}, "agreement": "The methods agree on the sign. They span 0.032, or 48% of their mean size.", "lowest_site_near_the_fault": {"height_ang": -3.6, "segregation_energy_eV": {"r2SCAN": -0.074, "HSE06": -0.072, "PBEsol": -0.067}}, "sites": [{"height_ang": -0.94, "segregation_energy_eV": {"r2SCAN": 0.075, "HSE06": 0.078, "PBEsol": 0.046}, "r2SCAN": {"without_the_guest": {"neighbours_ang": "2 Al at 1.871, 1 Al at 1.883, 1 Al at 1.921", "bader_charge_e": -2.5}, "neighbours_ang": "2 Al at 2.180, 1 Al at 2.199, 1 Al at 2.325", "move_off_the_site_ang": 0.07, "bader_charge_e": -1.74, "gap_on_a_mesh_that_misses_the_band_edges_eV": 4.78}}, {"height_ang": -1.81, "segregation_energy_eV": {"r2SCAN": 0.246, "HSE06": 0.244, "PBEsol": 0.238}, "r2SCAN": {"without_the_guest": {"neighbours_ang": "2 Al at 1.874, 2 Al at 1.892", "bader_charge_e": -2.51}, "neighbours_ang": "2 Al at 2.186, 1 Al at 2.225, 1 Al at 2.243", "move_off_the_site_ang": 0.06, "bader_charge_e": -1.75, "gap_on_a_mesh_that_misses_the_band_edges_eV": 4.84}}, {"height_ang": -3.6, "segregation_energy_eV": {"r2SCAN": -0.074, "HSE06": -0.072, "PBEsol": -0.067}, "r2SCAN": {"without_the_guest": {"neighbours_ang": "2 Al at 1.887, 2 Al at 1.897", "bader_charge_e": -2.5}, "neighbours_ang": "2 Al at 2.202, 1 Al at 2.229, 1 Al at 2.255", "move_off_the_site_ang": 0.05, "bader_charge_e": -1.74, "gap_on_a_mesh_that_misses_the_band_edges_eV": 4.84}}, {"height_ang": -4.5, "segregation_energy_eV": {"r2SCAN": 0.023}, "r2SCAN": {"without_the_guest": {"neighbours_ang": "3 Al at 1.888, 1 Al at 1.901", "bader_charge_e": -2.5}, "neighbours_ang": "2 Al at 2.201, 1 Al at 2.214, 1 Al at 2.256", "move_off_the_site_ang": 0.05, "bader_charge_e": -1.74, "gap_on_a_mesh_that_misses_the_band_edges_eV": 4.83}}, {"height_ang": -7.19, "segregation_energy_eV": {"r2SCAN": 0.005}, "r2SCAN": {"without_the_guest": {"neighbours_ang": "3 Al at 1.888, 1 Al at 1.900", "bader_charge_e": -2.5}, "neighbours_ang": "2 Al at 2.202, 1 Al at 2.213, 1 Al at 2.256", "move_off_the_site_ang": 0.04, "bader_charge_e": -1.74, "gap_on_a_mesh_that_misses_the_band_edges_eV": 4.94}}, {"height_ang": 8.98, "role": "the reference", "stands_at_eV": 0.0, "r2SCAN": {"without_the_guest": {"neighbours_ang": "3 Al at 1.888, 1 Al at 1.900", "bader_charge_e": -2.5}, "neighbours_ang": "2 Al at 2.202, 1 Al at 2.213, 1 Al at 2.256", "move_off_the_site_ang": 0.04, "bader_charge_e": -1.75, "gap_on_a_mesh_that_misses_the_band_edges_eV": 4.95}}], "clean_fault_r2SCAN": {"energy_mJ_per_m2": 245, "expansion_along_the_normal_ang": 0.029, "volume_for_each_site_ang3": 10.42}, "perfect_crystal_r2SCAN": {"space_group": "P6_3mc (186)", "unstrained_cell_to_which_the_indices_refer": {"a_ang": 3.107, "b_ang": 3.107, "c_ang": 4.979, "alpha": 90.0, "beta": 90.0, "gamma": 120.0}, "bulk_modulus_at_fixed_shape_and_sites_GPa": 211, "unstrained_gap_eV": 4.91}, "structures_r2SCAN": {"about": "The atoms are those nearest the guest, in Å from it, with z along the fault's normal.", "cell_ang": [[9.321, 0.0, 0.0], [0.0, 9.958, 0.0], [0.0, 0.0, 37.73]], "at_a_height_of_-0.94_ang": ["S 0.000 0.000 0.000", "Al -1.803 -0.640 -1.046", "Al 1.803 -0.640 -1.046", "Al 0.000 0.299 2.179", "Al 0.000 2.325 0.050", "N 0.000 2.173 1.924", "Al 0.000 -3.005 -0.036", "N -1.585 -2.482 -0.932", "N 1.585 -2.482 -0.932", "N 3.138 0.067 -0.011", "N -3.138 0.067 -0.011", "N 1.583 0.059 -2.737", "N -1.583 0.059 -2.737", "N -1.571 2.604 -0.894", "N 1.571 2.604 -0.894", "N -1.576 -0.395 2.806", "N 1.576 -0.395 2.806", "N 0.000 -2.882 1.844"], "at_the_reference": ["S 0.000 0.000 0.000", "Al 1.780 0.744 1.062", "Al -1.780 0.744 1.062", "Al 0.000 0.746 -2.084", "Al 0.000 -2.256 0.012", "N 0.000 -2.506 -1.824", "N 1.585 -2.507 0.938", "N -1.585 -2.507 0.938", "Al 0.000 3.132 0.011", "N 3.134 0.046 0.016", "N -3.134 0.046 0.016", "N 1.575 0.046 -2.740", "N -1.575 0.046 -2.740", "N 0.000 2.591 -1.816", "N 1.576 2.591 0.933", "N -1.576 2.591 0.933", "N 1.582 0.046 2.757", "N -1.582 0.046 2.757"]}, "run_times": ["r²SCAN relaxation of the perfect crystal, in the DFT code (4 atoms): 10 s on 8 vCPUs (AMD EPYC).", "a search of a boundary's structures on the learned potential PET-MAD (56 atoms): 50 s on 16 vCPUs (AMD EPYC).", "r²SCAN relaxation of a fault, with single points of it and of the perfect crystal, in the DFT code (56 atoms): 285 s on 16 vCPUs (AMD EPYC).", "a search of a guest's sites and forms on the learned potential PET-MAD (336 atoms): 203 s on 16 vCPUs (AMD EPYC).", "r²SCAN runs of the wide cell without a guest, in the DFT code, 2 runs (336 atoms): 63 to 100 s each on 16 vCPUs (AMD EPYC, Intel Xeon).", "r²SCAN relaxation and single point of a guest at one site, in the DFT code, 6 runs (336 atoms): 375 to 1,000 s each on 16 vCPUs (Intel Xeon).", "HSE06 single points on r²SCAN's structures, in the DFT code (336 atoms): 80 s on one H100.", "PBEsol search for the perfect crystal's volume, in the DFT code (4 atoms): 4 s on 8 vCPUs (AMD EPYC).", "PBEsol single points on r²SCAN's structures, in the DFT code, 4 runs (336 atoms): 235 to 434 s each on 16 vCPUs (Intel Xeon, Intel Xeon Platinum 8488C)."]}